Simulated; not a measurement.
{"series": "Selective deposition: each precursor on a layer of phenol on bare W(110)", "what_changes": "the precursor", "about": "These values are gathered from the members' own records, and the series may have further members that aren't given here. A pair of members is compared in the methods that have both. The methods disagree on it if two put it in opposite orders, each by more than any stated margin, and it's otherwise too close to tell if one is within that margin. Signs are counted likewise. A percentage is null where the mean size is within the margin. Agreement between methods doesn't show that they're right.", "quantities": [{"quantity": "the whole precursor's adsorption energy on the full layer, in eV", "methods_and_checks": ["Plane-wave PAW DFT on slabs in the DFT code. Learned potentials proposed the structures, r²SCAN+rVV10 converged them, and any other method is a single point on those. Energies have no zero-point terms. Each member has the fastest of its searched reactions, by transition-state theory at 250 °C and 10 Pa, so the sort can change along the series. A product can fall back until its by-product leaves, or until a further step uses it up, which is assumed to take a second. An H atom that splits off an arriving molecule on a metal is assumed not to return. The layer is one packing in a small periodic cell, on an ideal slab, and a missing molecule repeats in every cell. A real layer has a range of gaps, and boundaries and dirt, and can spread aside to make room. A co-reactant can also change it, as by hydrolysing a silane's remaining ligands. So these numbers don't say whether a real film grows. No barrier in a layer has been checked against a measurement. Forty cases on layers were searched again, from another seed and with twice the effort. In r²SCAN+rVV10, 76 bound states moved by 0.06 eV on average (5% of the binding), and three were lower by 0.2 to 0.9 eV. 126 reactions' tops moved by 0.15 eV (13% of their mean distance from the gas's level): 12 were lower by 0.2 to 1.3 eV, and 14 higher by 0.2 to 1.0. So the fastest rate at 250 °C moved over a hundredfold on 17 of 75 faces. Both searches share their potentials and their rules for sites, and can miss the same path. These are calculated steps on ideal slabs, and no forecast of whether or where a film grows, even where the methods agree. A rule that we built on such steps called 22 of 50 published cases of selective deposition rightly (44%), where always saying “no selectivity” gets 25."], "members": [{"member": "Hf(NMe₂)₄ [tetrakis(dimethylamido)hafnium]", "r²SCAN+rVV10": -1.03, "rev-vdW-DF2": -0.85, "optB88-vdW": -1.19}, {"member": "HfCl₄ [hafnium tetrachloride]", "r²SCAN+rVV10": -0.82, "rev-vdW-DF2": -0.65, "optB88-vdW": -0.92}, {"member": "MoCl₅ [molybdenum pentachloride]", "r²SCAN+rVV10": -2.15, "rev-vdW-DF2": -1.66, "optB88-vdW": -1.89}], "agreement": {"margin": 0.1, "all methods": {"on_each_member's_sign": {"agree": 3, "disagree": 0}, "on_each_pair's_order": {"agree": 3, "disagree": 0}}, "rev-vdW-DF2 against r²SCAN+rVV10": {"on_each_member's_sign": {"agree": 3, "disagree": 0}, "on_each_pair's_order": {"agree": 3, "disagree": 0}, "mean_difference": 0.28, "mean_absolute_difference_as_percent_of_the_mean_size": 21.0, "mean_absolute_difference_in_changes_between_members_as_percent_of_their_mean_size": 24.1}, "optB88-vdW against r²SCAN+rVV10": {"on_each_member's_sign": {"agree": 3, "disagree": 0}, "on_each_pair's_order": {"agree": 3, "disagree": 0}, "mean_difference": 0.0, "mean_absolute_difference_as_percent_of_the_mean_size": 13.0, "mean_absolute_difference_in_changes_between_members_as_percent_of_their_mean_size": 31.6}}}, {"quantity": "the energy of the fastest reaction's top on the full layer, from the reactants, in eV", "methods_and_checks": ["Plane-wave PAW DFT on slabs in the DFT code. Learned potentials proposed the structures, r²SCAN+rVV10 converged them, and any other method is a single point on those. Energies have no zero-point terms. Each member has the fastest of its searched reactions, by transition-state theory at 250 °C and 10 Pa, so the sort can change along the series. A product can fall back until its by-product leaves, or until a further step uses it up, which is assumed to take a second. An H atom that splits off an arriving molecule on a metal is assumed not to return. The layer is one packing in a small periodic cell, on an ideal slab, and a missing molecule repeats in every cell. A real layer has a range of gaps, and boundaries and dirt, and can spread aside to make room. A co-reactant can also change it, as by hydrolysing a silane's remaining ligands. So these numbers don't say whether a real film grows. No barrier in a layer has been checked against a measurement. Forty cases on layers were searched again, from another seed and with twice the effort. In r²SCAN+rVV10, 76 bound states moved by 0.06 eV on average (5% of the binding), and three were lower by 0.2 to 0.9 eV. 126 reactions' tops moved by 0.15 eV (13% of their mean distance from the gas's level): 12 were lower by 0.2 to 1.3 eV, and 14 higher by 0.2 to 1.0. So the fastest rate at 250 °C moved over a hundredfold on 17 of 75 faces. Both searches share their potentials and their rules for sites, and can miss the same path. These are calculated steps on ideal slabs, and no forecast of whether or where a film grows, even where the methods agree. A rule that we built on such steps called 22 of 50 published cases of selective deposition rightly (44%), where always saying “no selectivity” gets 25."], "members": [{"member": "Hf(NMe₂)₄ [tetrakis(dimethylamido)hafnium]", "note": "Hf(NMe₂)₄ → C₈H₂₃HfN₄* + H*, by C–H scission. Its product has a HfC₈H₂₃N₄ with no bond to the face or the layer. Whether that would stay wasn't calculated.", "r²SCAN+rVV10": -0.08, "rev-vdW-DF2": 0.02, "optB88-vdW": -0.31}, {"member": "HfCl₄ [hafnium tetrachloride]", "note": "[C₆H₅O]* + HfCl₄ → Cl* + [C₆H₅O]HfCl₃*, where the inhibitor's group is in square brackets. Its top is a constrained structure, and no saddle.", "r²SCAN+rVV10": -0.59, "rev-vdW-DF2": -0.48, "optB88-vdW": -0.67}, {"member": "MoCl₅ [molybdenum pentachloride]", "note": "[C₆H₅O]* + MoCl₅ → Cl* + [C₆H₅O]MoCl₄*, where the inhibitor's group is in square brackets.", "r²SCAN+rVV10": -2.22, "rev-vdW-DF2": -1.64, "optB88-vdW": -1.97}], "agreement": {"margin": 0.1, "all methods": {"on_each_member's_sign": {"agree": 2, "disagree": 0, "too_close_to_tell": 1}, "on_each_pair's_order": {"agree": 3, "disagree": 0}}, "rev-vdW-DF2 against r²SCAN+rVV10": {"on_each_member's_sign": {"agree": 2, "disagree": 0, "too_close_to_tell": 1}, "on_each_pair's_order": {"agree": 3, "disagree": 0}, "mean_difference": 0.263, "mean_absolute_difference_as_percent_of_the_mean_size": 27.3, "mean_absolute_difference_in_changes_between_members_as_percent_of_their_mean_size": 22.4}, "optB88-vdW against r²SCAN+rVV10": {"on_each_member's_sign": {"agree": 2, "disagree": 0, "too_close_to_tell": 1}, "on_each_pair's_order": {"agree": 3, "disagree": 0}, "mean_difference": -0.02, "mean_absolute_difference_as_percent_of_the_mean_size": 19.4, "mean_absolute_difference_in_changes_between_members_as_percent_of_their_mean_size": 22.4}}}, {"quantity": "the whole precursor's adsorption energy on the layer with one molecule missing, in eV", "methods_and_checks": ["Plane-wave PAW DFT on slabs in the DFT code. Learned potentials proposed the structures, r²SCAN+rVV10 converged them, and any other method is a single point on those. Energies have no zero-point terms. Each member has the fastest of its searched reactions, by transition-state theory at 250 °C and 10 Pa, so the sort can change along the series. A product can fall back until its by-product leaves, or until a further step uses it up, which is assumed to take a second. An H atom that splits off an arriving molecule on a metal is assumed not to return. The layer is one packing in a small periodic cell, on an ideal slab, and a missing molecule repeats in every cell. A real layer has a range of gaps, and boundaries and dirt, and can spread aside to make room. A co-reactant can also change it, as by hydrolysing a silane's remaining ligands. So these numbers don't say whether a real film grows. No barrier in a layer has been checked against a measurement. Forty cases on layers were searched again, from another seed and with twice the effort. In r²SCAN+rVV10, 76 bound states moved by 0.06 eV on average (5% of the binding), and three were lower by 0.2 to 0.9 eV. 126 reactions' tops moved by 0.15 eV (13% of their mean distance from the gas's level): 12 were lower by 0.2 to 1.3 eV, and 14 higher by 0.2 to 1.0. So the fastest rate at 250 °C moved over a hundredfold on 17 of 75 faces. Both searches share their potentials and their rules for sites, and can miss the same path. These are calculated steps on ideal slabs, and no forecast of whether or where a film grows, even where the methods agree. A rule that we built on such steps called 22 of 50 published cases of selective deposition rightly (44%), where always saying “no selectivity” gets 25."], "members": [{"member": "Hf(NMe₂)₄ [tetrakis(dimethylamido)hafnium]", "r²SCAN+rVV10": -1.1, "rev-vdW-DF2": -0.87, "optB88-vdW": -1.15}, {"member": "HfCl₄ [hafnium tetrachloride]", "r²SCAN+rVV10": -2.73, "rev-vdW-DF2": -2.3, "optB88-vdW": -2.27}, {"member": "MoCl₅ [molybdenum pentachloride]", "r²SCAN+rVV10": -4.59, "rev-vdW-DF2": -4.12, "optB88-vdW": -4.05}], "agreement": {"margin": 0.1, "all methods": {"on_each_member's_sign": {"agree": 3, "disagree": 0}, "on_each_pair's_order": {"agree": 3, "disagree": 0}}, "rev-vdW-DF2 against r²SCAN+rVV10": {"on_each_member's_sign": {"agree": 3, "disagree": 0}, "on_each_pair's_order": {"agree": 3, "disagree": 0}, "mean_difference": 0.377, "mean_absolute_difference_as_percent_of_the_mean_size": 13.4, "mean_absolute_difference_in_changes_between_members_as_percent_of_their_mean_size": 6.9}, "optB88-vdW against r²SCAN+rVV10": {"on_each_member's_sign": {"agree": 3, "disagree": 0}, "on_each_pair's_order": {"agree": 3, "disagree": 0}, "mean_difference": 0.317, "mean_absolute_difference_as_percent_of_the_mean_size": 12.5, "mean_absolute_difference_in_changes_between_members_as_percent_of_their_mean_size": 16.9}}}, {"quantity": "the energy of the fastest reaction's top on the layer with one molecule missing, from the reactants, in eV", "methods_and_checks": ["Plane-wave PAW DFT on slabs in the DFT code. Learned potentials proposed the structures, r²SCAN+rVV10 converged them, and any other method is a single point on those. Energies have no zero-point terms. Each member has the fastest of its searched reactions, by transition-state theory at 250 °C and 10 Pa, so the sort can change along the series. A product can fall back until its by-product leaves, or until a further step uses it up, which is assumed to take a second. An H atom that splits off an arriving molecule on a metal is assumed not to return. The layer is one packing in a small periodic cell, on an ideal slab, and a missing molecule repeats in every cell. A real layer has a range of gaps, and boundaries and dirt, and can spread aside to make room. A co-reactant can also change it, as by hydrolysing a silane's remaining ligands. So these numbers don't say whether a real film grows. No barrier in a layer has been checked against a measurement. Forty cases on layers were searched again, from another seed and with twice the effort. In r²SCAN+rVV10, 76 bound states moved by 0.06 eV on average (5% of the binding), and three were lower by 0.2 to 0.9 eV. 126 reactions' tops moved by 0.15 eV (13% of their mean distance from the gas's level): 12 were lower by 0.2 to 1.3 eV, and 14 higher by 0.2 to 1.0. So the fastest rate at 250 °C moved over a hundredfold on 17 of 75 faces. Both searches share their potentials and their rules for sites, and can miss the same path. These are calculated steps on ideal slabs, and no forecast of whether or where a film grows, even where the methods agree. A rule that we built on such steps called 22 of 50 published cases of selective deposition rightly (44%), where always saying “no selectivity” gets 25."], "members": [{"member": "Hf(NMe₂)₄ [tetrakis(dimethylamido)hafnium]", "note": "Hf(NMe₂)₄ → C₈H₂₃HfN₄* + H*, by C–H scission.", "r²SCAN+rVV10": -0.46, "rev-vdW-DF2": -0.23, "optB88-vdW": -0.43}, {"member": "HfCl₄ [hafnium tetrachloride]", "note": "HfCl₄ → HfCl₃* + Cl*.", "r²SCAN+rVV10": -1.93, "rev-vdW-DF2": -1.58, "optB88-vdW": -1.51}, {"member": "MoCl₅ [molybdenum pentachloride]", "note": "MoCl₅ → its products* (Mo–Cl parted). It's taken to have no barrier, which DFT didn't test."}], "agreement": {"margin": 0.1, "all methods": {"on_each_member's_sign": {"agree": 2, "disagree": 0}, "on_each_pair's_order": {"agree": 1, "disagree": 0}}, "rev-vdW-DF2 against r²SCAN+rVV10": {"on_each_member's_sign": {"agree": 2, "disagree": 0}, "on_each_pair's_order": {"agree": 1, "disagree": 0}, "mean_difference": 0.29, "mean_absolute_difference_as_percent_of_the_mean_size": 24.3, "mean_absolute_difference_in_changes_between_members_as_percent_of_their_mean_size": 8.2}, "optB88-vdW against r²SCAN+rVV10": {"on_each_member's_sign": {"agree": 2, "disagree": 0}, "on_each_pair's_order": {"agree": 1, "disagree": 0}, "mean_difference": 0.225, "mean_absolute_difference_as_percent_of_the_mean_size": 18.8, "mean_absolute_difference_in_changes_between_members_as_percent_of_their_mean_size": 26.5}}}]}